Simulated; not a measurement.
{"formula": "MgSb2H4F16", "space_group": "P-1", "property": "effective masses", "method": {"name": "r²SCAN+rVV10 without spin–orbit coupling or phonons, as the bare bands' conductivity masses, averaged over each edge's carriers at 300 K", "program": "The DFT code and BoltzTraP2 26.3.1", "known_error": "We have no test on bands as narrow as its holes', whose masses depend strongly on the functional, and whose real carriers often hop as small polarons, while in our tests the electrons' masses of 12 semiconductors were 8% off HSE06's."}, "notes": ["A carrier's mass is the harmonic mean over directions.", "The distance to the next band is the least at one k-point, among the states within 0.1 eV of the edge.", "The calculated cell is nearly 2 copies of a smaller one. That folds the bands, so the next band can be the same one, brought from another wavevector.", "The remaining notes are on the crystal's structure and ground state.", "The gap of a halide in r²SCAN+rVV10 is typically 25 to 35% too narrow, by our tests."], "structure": {"cell": {"a": 4.988, "b": 5.87, "c": 8.977, "alpha": 89.82, "beta": 91.4, "gamma": 91.02}, "sites": [["Mg", "1a", 0, 0, 0], ["Sb", "2i", 0.4823, 0.7401, 0.7431], ["H", "2i", 0.021, 0.7471, 0.4598], ["H", "2i", 0.0513, 0.7455, 0.2348], ["F", "2i", 0.0934, 0.2491, 0.6268], ["F", "2i", 0.1291, 0.7598, 0.136], ["F", "2i", 0.1681, 0.7433, 0.6189], ["F", "2i", 0.2128, 0.2305, 0.1194], ["F", "2i", 0.3112, 0.9616, 0.869], ["F", "2i", 0.3313, 0.5169, 0.8645], ["F", "2i", 0.3424, 0.4768, 0.3686], ["F", "2i", 0.368, 0.0181, 0.3636]], "relaxed_in": "r²SCAN+rVV10", "starting_structure": "a guess, made by putting other elements into another crystal's structure, and relaxing or resizing it with learned potentials"}, "values": {"electron_mass_mₑ": 0.93, "electron_masses_by_direction_mₑ": {"at 14° from [011]": 0.86, "at 23° from the normal to the ac plane": 0.96, "at 8° from a": 0.97}, "electron_density_of_states_mass_mₑ": 0.9, "effective_density_of_conduction_states_at_300_K_per_cm3": 2.1e+19, "distance_to_the_next_conduction_band_eV": 0.73, "hole_mass_mₑ": 25, "hole_masses_by_direction_mₑ": {"at 15° from the normal to the ac plane": 15, "at 24° from a": 31, "at 13° from [101]": 46}, "hole_density_of_states_mass_mₑ": 25, "effective_density_of_valence_states_at_300_K_per_cm3": 3.2e+21, "distance_to_the_next_valence_band_eV": 0.0}, "ground_state": {"method": "r²SCAN+rVV10", "program": "dft", "energy_above_hull_meV_per_atom": 0, "magnetic_order": "none"}, "run_times": {"this_property": ["r²SCAN+rVV10 single point with band energies, 6 runs (23 atoms, 36 k-points): from 7 s (bands at 99 k-points) to 33 s (bands at 320 k-points) on 16 vCPUs, summing to 1.8 min.", "BoltzTraP2, band interpolation and Boltzmann transport (23 atoms, 12 bands, 596 irreducible k-points): 9 s on 4 vCPUs (Intel Xeon).", "Together these used 30 vCPU-minutes."]}}